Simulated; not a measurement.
{"formula": "W7Mn", "space_group": "R-3m", "property": "Bader charges", "method": {"name": "r²SCAN, with Bader's analysis of the density", "program": "our DFT code", "known_error": "In our tests on over 100 crystals, our DFT code's and VASP's mean charges of an element differed by 0.01 e in the median, and by about 0.3 e at most, in perchlorates, where our DFT code's match a calculation with all the electrons."}, "notes": ["Sites are numbered by element in the order of the structure's list, and are given only where an element's atoms differ by 0.05 e or more.", "A Bader charge is not an oxidation state: in a salt it's usually smaller, and in an alloy it also counts how the atoms share the space.", "Our own script averages the atoms' charges, and gives any maximum of the density on a bond between two like atoms of a non-metal or metalloid to those atoms.", "Electrons between the atoms, as in an electride, count as an atom's unless the density has a maximum there.", "The values leave out spin–orbit coupling.", "The remaining notes are on the crystal's structure and ground state.", "r²SCAN can give a metal moments that are too large, or that the real one lacks, and can choose the wrong order."], "values": {"mean_charges_e": {"W": -0.04, "Mn": 0.27}, "charges_of_unlike_sites_e": {"W1": 0.0, "W2": 0.0, "W3": -0.1}, "mean_basin_volumes_Å3": {"W": 16.1, "Mn": 11.7}}, "structure": {"cell": {"a": 8.899, "c": 10.901}, "sites": [["W", "6c", 0, 0, 0.1257], ["W", "18h", 0.1666, 0.8334, 0.9585], ["W", "18h", 0.1671, 0.8329, 0.2082], ["Mn", "6c", 0, 0, 0.3731]], "relaxed_in": "r²SCAN", "starting_structure": "a guess, made by putting other elements into a known structure and scaling its cell"}, "ground_state": {"method": "r²SCAN", "program": "our DFT code", "energy_above_hull_meV_per_atom": 82, "magnetic_order": "antiferromagnetic"}, "run_times": {"this_property": ["Our DFT code, r²SCAN single point with Bader charges (32 atoms, 6×6×6 k-mesh, spin-polarised): 1.7 min on 16 vCPUs (AMD EPYC)."]}}